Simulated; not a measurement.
{"formula": "Mg3WRh4", "space_group": "I4/mmm", "property": "plasma frequency and Fermi velocity", "method": {"name": "r²SCAN", "program": "The DFT code and BoltzTraP2 26.3.1", "known_error": "In our tests on 28 metals, its plasma frequencies missed the measured ones by 13% in the median and were mostly too high, most of all in the magnets Fe and FeSn, at 1.7 and 2.6 times the measured."}, "notes": ["BoltzTraP2 interpolated the bands from 1066 irreducible k-points. The sums over the Fermi surface are at 300 K, without spin–orbit coupling. The plasma frequency is Drude's, unscreened. All electrons are taken to have one mean free path λ, which isn't calculated. Correlations that make electrons heavier are left out."], "values": {"plasma_frequency_eV": 2.74, "rms_fermi_velocity_1e5_m_per_s": 4.39, "resistivity_times_mean_free_path_1e-16_ohm_m2": 30.6, "lowest_plasma_frequency_eV": 2.61, "highest_plasma_frequency_eV": 2.8, "resistivity_times_mean_free_path_along_best_axis_1e-16_ohm_m2": 29.4, "resistivity_times_mean_free_path_along_worst_axis_1e-16_ohm_m2": 31.2}, "structure": {"cell": {"a": 4.356, "c": 12.404}, "sites": [["Mg", "2a", 0, 0, 0], ["Mg", "4e", 0, 0, 0.2472], ["W", "2b", 0, 0, 0.5], ["Rh", "8g", 0, 0.5, 0.1194]], "relaxed_in": "r²SCAN", "starting_structure": "a guess, made by putting other elements into another crystal's structure, and relaxing or resizing it with learned potentials"}, "ground_state": {"method": "r²SCAN", "program": "dft", "energy_above_hull_meV_per_atom": 9, "magnetic_order": "none"}, "notes_on_the_results": {"notes": ["The plasma frequency is 2.80 eV in the ab plane and 2.61 along c, with a root mean square of 2.74. On their own k-mesh, these sums have 0.22 states per eV and atom at the Fermi level.", "The resistivity times λ is 31.2 × 10⁻¹⁶ Ω m² in the ab plane and 29.4 along c, with a harmonic mean of 30.6."]}, "run_times": {"this_property": ["r²SCAN single point with band energies, 2 runs (8 atoms, 400 k-points): 15 s (bands at 87 k-points) and 18 s (bands at 161 k-points) on 4 vCPUs (AMD EPYC).", "r²SCAN single point with band energies, 5 runs (8 atoms, 400 k-points): from 7 s (bands at 380 k-points) to 16 s (bands at 1,066 k-points) on 16 vCPUs (AMD EPYC), summing to 55 s.", "BoltzTraP2, band interpolation and Boltzmann transport, 4 runs (8 atoms, 8 bands): from 6 s (161 irreducible k-points) to 15 s (1,066 irreducible k-points) on 4 vCPUs (AMD EPYC), summing to 35 s.", "Together these used 19 vCPU-minutes."]}}